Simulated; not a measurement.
{"series": "Adsorption of Hacac on the H-ended close-packed faces of group IV", "what_changes": "the crystal", "about": "These values are gathered from the members' own records, and the series may have further members that aren't given here. A pair of members is compared in the methods that have both. The methods disagree on it if two put it in opposite orders, each by more than any stated margin, and it's otherwise too close to tell if one is within that margin. Signs are counted likewise. A percentage is null where the mean size is within the margin. Agreement between methods doesn't show that they're right.", "quantities": [{"quantity": "adsorption energy, in eV", "methods_and_checks": ["Plane-wave PAW DFT, with one adsorbate in a periodic slab's cell. A learned potential proposed the poses, r²SCAN+rVV10 relaxed the best, and the other functionals took its lowest structure, which they relaxed again on metals and left as it was elsewhere, so another form may be lower in them. Each value is for the lowest structure found in which the adsorbate stays whole, counted from the clean slab and the free adsorbate, and is negative for binding. A member that reacted in every start, or in effect in its lowest structure, is missing. Reactions weren't searched for and no barrier was calculated, so a member with no remark on a lower product may be only metastable too. Members can also differ in their cell, as each one's coverage shows, and unlike surfaces in their slab's thickness and in how fully they're ended."], "members": [{"member": "diamond(111), with one H on each top C atom", "note": "1.1 per nm²; no bond to the surface; its class is unchecked against measurements", "r²SCAN+rVV10": -0.52, "rev-vdW-DF2": -0.44, "RPBE-D3": -0.46, "HSE06-D3": -0.52, "ωB97M-V": -0.63}, {"member": "4H-SiC(000-1), with one H on each top C atom", "note": "1.0 per nm²; no bond to the surface; its class is unchecked against measurements", "r²SCAN+rVV10": -0.49, "rev-vdW-DF2": -0.46, "RPBE-D3": -0.53, "HSE06-D3": -0.59, "ωB97M-V": -0.59}, {"member": "4H-SiC(0001), with one H on each top Si atom", "note": "1.0 per nm²; no bond to the surface; its class is unchecked against measurements", "r²SCAN+rVV10": -0.41, "rev-vdW-DF2": -0.39, "RPBE-D3": -0.41, "HSE06-D3": -0.51, "ωB97M-V": -0.52}, {"member": "Si(111), with one H on each top Si atom", "note": "0.9 per nm²; no bond to the surface; the search also met a lower product of a reaction, at -1.09 eV in r²SCAN+rVV10; its class is unchecked against measurements", "r²SCAN+rVV10": -0.35, "rev-vdW-DF2": -0.36, "RPBE-D3": -0.34, "HSE06-D3": -0.43, "ωB97M-V": -0.43}, {"member": "Ge(111), with one H on each top Ge atom", "note": "0.8 per nm²; no bond to the surface; its class is unchecked against measurements", "r²SCAN+rVV10": -0.36, "rev-vdW-DF2": -0.34, "RPBE-D3": -0.35, "HSE06-D3": -0.44, "ωB97M-V": -0.43}], "agreement": {"margin": 0.05, "all methods": {"on_each_member's_sign": {"agree": 5, "disagree": 0}, "on_each_pair's_order": {"agree": 5, "disagree": 0, "too_close_to_tell": 5}}, "rev-vdW-DF2 against r²SCAN+rVV10": {"on_each_member's_sign": {"agree": 5, "disagree": 0}, "on_each_pair's_order": {"agree": 5, "disagree": 0, "too_close_to_tell": 5}, "mean_difference": 0.028, "mean_absolute_difference_as_percent_of_the_mean_size": 7.5, "mean_absolute_difference_in_changes_between_members_as_percent_of_their_mean_size": 40.4}, "RPBE-D3 against r²SCAN+rVV10": {"on_each_member's_sign": {"agree": 5, "disagree": 0}, "on_each_pair's_order": {"agree": 6, "disagree": 0, "too_close_to_tell": 4}, "mean_difference": 0.008, "mean_absolute_difference_as_percent_of_the_mean_size": 5.6, "mean_absolute_difference_in_changes_between_members_as_percent_of_their_mean_size": 44.7}, "HSE06-D3 against r²SCAN+rVV10": {"on_each_member's_sign": {"agree": 5, "disagree": 0}, "on_each_pair's_order": {"agree": 6, "disagree": 0, "too_close_to_tell": 4}, "mean_difference": -0.072, "mean_absolute_difference_as_percent_of_the_mean_size": 16.9, "mean_absolute_difference_in_changes_between_members_as_percent_of_their_mean_size": 46.8}, "ωB97M-V against r²SCAN+rVV10": {"on_each_member's_sign": {"agree": 5, "disagree": 0}, "on_each_pair's_order": {"agree": 7, "disagree": 0, "too_close_to_tell": 3}, "mean_difference": -0.094, "mean_absolute_difference_as_percent_of_the_mean_size": 22.1, "mean_absolute_difference_in_changes_between_members_as_percent_of_their_mean_size": 23.4}}}]}